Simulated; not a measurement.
{"formula": "La2Pt2O5", "space_group": "P4_2/m", "property": "infrared spectrum", "method": {"name": "r²SCAN, from the harmonic vibrations at Γ and the Born charges", "program": "dft", "known_error": "In our tests of r²SCAN on 200 measured infrared and Raman lines of 41 crystals, half of the frequencies were within 1.6% and nine in ten within 7%, soft ones worst, but no intensity was compared with a measurement."}, "notes": ["By symmetry, the optical modes are 7Ag + 8Bg + 6Eg, seen in Raman spectra alone; 5Au + 7Eu, seen in infrared spectra alone; and 5Bu, seen in neither.", "Only a few kinds of bond are examined in naming a mode's motion, so it may also stretch others.", "The lines are at their harmonic, transverse frequencies. Stability away from Γ wasn't calculated. Intensities are areas, averaged over directions and for a mole of the formula as it's written. A relative one has the largest as 100, and is null where symmetry forbids the line. Brackets give the direction of the field that is absorbed. Only the main shares of the kinetic energy are given.", "The values leave out spin–orbit coupling.", "The remaining notes are on the crystal's structure and ground state.", "In our tests on compounds of Rh, Ir, Pd, Pt or Au with oxygen or a halogen, the gap in r²SCAN was typically 30 to 50% narrower than HSE06's, which may itself be too wide."], "caution": "Some of these results are doubtful; see the notes after them.", "structure": {"cell": {"a": 6.752, "c": 5.601}, "sites": [["La", "4j", 0.1065, 0.2615, 0], ["Pt", "4j", 0.4024, 0.6918, 0], ["O", "2e", 0, 0, 0.25], ["O", "8k", 0.2004, 0.5929, 0.2429]], "relaxed_in": "r²SCAN", "starting_structure": "a guess, made by putting other elements into another crystal's structure, and relaxing or resizing it with learned potentials"}, "values": {"infrared_active_lines": 12, "strongest_line_cm-1": 429, "its_intensity_km_per_mol": 1372, "total_intensity_km_per_mol": 5911, "highest_polar_longitudinal_frequency_cm-1": 611, "lines": [{"frequency_cm-1": 91, "symmetry": "Ag", "relative_intensity": null, "raman_active": true, "kinetic_energy": "La 54%, Pt 38%"}, {"frequency_cm-1": 98, "symmetry": "Eu (⊥ c)", "relative_intensity": 25, "raman_active": false, "kinetic_energy": "La 62%, Pt 35%"}, {"frequency_cm-1": 98, "symmetry": "Au (∥ c)", "relative_intensity": 11, "raman_active": false, "kinetic_energy": "La 56%, Pt 37%"}, {"frequency_cm-1": 103, "symmetry": "Eg", "relative_intensity": null, "raman_active": true, "kinetic_energy": "La 64%, Pt 29%"}, {"frequency_cm-1": 104, "symmetry": "Bg", "relative_intensity": null, "raman_active": true, "kinetic_energy": "Pt 49%, La 43%"}, {"frequency_cm-1": 123, "symmetry": "Bg", "relative_intensity": null, "raman_active": true, "kinetic_energy": "Pt 78%, La 16%"}, {"frequency_cm-1": 127, "symmetry": "Eu (⊥ c)", "relative_intensity": 8, "raman_active": false, "kinetic_energy": "La 79%, Pt 21%"}, {"frequency_cm-1": 129, "symmetry": "Ag", "relative_intensity": null, "raman_active": true, "kinetic_energy": "Pt 50%, La 45%"}, {"frequency_cm-1": 137, "symmetry": "Bg", "relative_intensity": null, "raman_active": true, "kinetic_energy": "Pt 54%, La 45%"}, {"frequency_cm-1": 137, "symmetry": "Eg", "relative_intensity": null, "raman_active": true, "kinetic_energy": "Pt 58%, La 34%"}, {"frequency_cm-1": 154, "symmetry": "Ag", "relative_intensity": null, "raman_active": true, "kinetic_energy": "Pt 98%"}, {"frequency_cm-1": 154, "symmetry": "Eu (⊥ c)", "relative_intensity": 4, "raman_active": false, "kinetic_energy": "Pt 79%, La 16%"}, {"frequency_cm-1": 165, "symmetry": "Bg", "relative_intensity": null, "raman_active": true, "kinetic_energy": "La 95%"}, {"frequency_cm-1": 165, "symmetry": "Bu", "relative_intensity": null, "raman_active": false, "kinetic_energy": "La 65%, Pt 34%"}, {"frequency_cm-1": 200, "symmetry": "Bu", "relative_intensity": null, "raman_active": false, "kinetic_energy": "Pt 60%, La 34%"}, {"frequency_cm-1": 218, "symmetry": "Ag", "relative_intensity": null, "raman_active": true, "kinetic_energy": "La 99%"}, {"frequency_cm-1": 298, "symmetry": "Bu", "relative_intensity": null, "raman_active": false, "kinetic_energy": "O 100%"}, {"frequency_cm-1": 306, "symmetry": "Au (∥ c)", "relative_intensity": 56, "raman_active": false, "kinetic_energy": "O 93%"}, {"frequency_cm-1": 315, "symmetry": "Eg", "relative_intensity": null, "raman_active": true, "kinetic_energy": "O 92%"}, {"frequency_cm-1": 325, "symmetry": "Eg", "relative_intensity": null, "raman_active": true, "kinetic_energy": "O 99%"}, {"frequency_cm-1": 342, "symmetry": "Eu (⊥ c)", "relative_intensity": 83, "raman_active": false, "kinetic_energy": "O 96%"}, {"frequency_cm-1": 345, "symmetry": "Au (∥ c)", "relative_intensity": 2, "raman_active": false, "kinetic_energy": "O 99%"}, {"frequency_cm-1": 377, "symmetry": "Ag", "relative_intensity": null, "raman_active": true, "kinetic_energy": "O 94%"}, {"frequency_cm-1": 382, "symmetry": "Bg", "relative_intensity": null, "raman_active": true, "kinetic_energy": "O 97%"}, {"frequency_cm-1": 415, "symmetry": "Bu", "relative_intensity": null, "raman_active": false, "kinetic_energy": "O 93%", "motion": "stretches Pt–O"}, {"frequency_cm-1": 429, "symmetry": "Eu (⊥ c)", "relative_intensity": 100, "raman_active": false, "kinetic_energy": "O 96%"}, {"frequency_cm-1": 439, "symmetry": "Eg", "relative_intensity": null, "raman_active": true, "kinetic_energy": "O 99%", "motion": "stretches Pt–O"}, {"frequency_cm-1": 475, "symmetry": "Au (∥ c)", "relative_intensity": 11, "raman_active": false, "kinetic_energy": "O 99%", "motion": "stretches Pt–O"}, {"frequency_cm-1": 485, "symmetry": "Bg", "relative_intensity": null, "raman_active": true, "kinetic_energy": "O 88%", "motion": "stretches Pt–O"}, {"frequency_cm-1": 491, "symmetry": "Eu (⊥ c)", "relative_intensity": 35, "raman_active": false, "kinetic_energy": "O 93%"}, {"frequency_cm-1": 517, "symmetry": "Ag", "relative_intensity": null, "raman_active": true, "kinetic_energy": "O 98%", "motion": "stretches Pt–O"}, {"frequency_cm-1": 534, "symmetry": "Ag", "relative_intensity": null, "raman_active": true, "kinetic_energy": "O 93%", "motion": "stretches Pt–O"}, {"frequency_cm-1": 538, "symmetry": "Bg", "relative_intensity": null, "raman_active": true, "kinetic_energy": "O 97%"}, {"frequency_cm-1": 540, "symmetry": "Au (∥ c)", "relative_intensity": 89, "raman_active": false, "kinetic_energy": "O 90%", "motion": "stretches Pt–O"}, {"frequency_cm-1": 558, "symmetry": "Eg", "relative_intensity": null, "raman_active": true, "kinetic_energy": "O 95%", "motion": "stretches Pt–O"}, {"frequency_cm-1": 570, "symmetry": "Bu", "relative_intensity": null, "raman_active": false, "kinetic_energy": "O 100%", "motion": "stretches Pt–O"}, {"frequency_cm-1": 579, "symmetry": "Eu (⊥ c)", "relative_intensity": 7, "raman_active": false, "kinetic_energy": "O 96%", "motion": "stretches Pt–O"}, {"frequency_cm-1": 593, "symmetry": "Bg", "relative_intensity": null, "raman_active": true, "kinetic_energy": "O 100%", "motion": "stretches Pt–O"}]}, "ground_state": {"method": "r²SCAN", "program": "dft", "energy_above_hull_meV_per_atom": 0, "magnetic_order": "none"}, "notes_on_the_results": {"notes": ["The second strongest line, at 540 cm⁻¹, is 89% as strong as the strongest, so a small error could make them change places.", "The Born charges, as means over directions and each element's atoms, are 4.80 for La, 0.68 for Pt and −2.19 for O. A line's dipole needn't follow from the mean Born charges, since their principal values run from −1.11 to 1.73 for Pt and from −3.43 to −1.46 for O."]}, "run_times": {"this_property": ["r²SCAN DFPT Γ-point phonons, permittivity and Born charges with their ground state (18 atoms, 54 k-points, further k-points of its own for the field's response): 83 s on 16 vCPUs (Intel Xeon)."]}}